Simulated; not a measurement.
{"reaction": "RuCl4 + N2H4 → Ru(NH2)2Cl4", "what": "Oxidative addition in the gas: the metal inserts into the N–NH2 bond of N2H4.", "about": "One reaction of two uncharged molecules in the gas. The first is a precursor for atomic layer or chemical vapour deposition, a fragment of one or the product of its earlier exchanges, and the other a co-reactant, etchant, by-product or radical that it may meet. Such reactions run where doses overlap, and are only analogues of those on a surface. The reaction was listed by rule, so the same pair may react faster in another way, and its molecules may never have been made. Each is taken as a monomer, though some, such as BH3 and many of Al's, dimerise. Formulas show which atoms are joined, and no multiple bonds.", "method": {"program": "PySCF 2.15.1, in Gaussian basis sets with density fitting. Elements beyond Kr have scalar-relativistic core potentials, and lighter ones no relativity.", "search": "The learned potential OrbMol-v2 searched each molecule's shapes, conformers and spins. It sought the path from random guesses with the bonds half made, and by drawing the free molecules together, and followed each saddle down on both sides. Isomers of one complex are taken to interconvert freely.", "structures": "The lowest few forms of each molecule and the lowest path's saddles were relaxed in ωB97X-D3(BJ), in def2-TZVP with def2-SVP on C and H. So were that path's intermediates, and the reactants' complex and the deepest one where the potential binds them by over 34 kJ/mol, in one whole spin. That functional also gave the harmonic vibrations (by finite differences), the dipoles, the Mayer bond orders and the Hirshfeld charges, whose free atoms are spherical, spin-restricted Hartree–Fock ones. A structure that is marked as repeated is ωB97X-V's instead, as are its vibrations.", "energies": "Single points on those structures in def2-TZVPD, with no counterpoise correction. ωB97M-V is the main method, and each molecule has the spin that is lowest in it. Open shells are unrestricted, and so is a singlet saddle, pair's complex or molecule with a partly filled d shell, where ωB97X-D3(BJ) finds that lower. Those states were tested for stability only in that functional, from which the others start. The d⁰ molecules of Cr, Ru and Os were tested too, unless a doubt says otherwise, but are taken as open shells only where all four functionals prefer that by 8 kJ/mol or more, since exact exchange favours it. Other singlet molecules are restricted and untested. r²SCAN has no exact exchange, and usually puts barriers too low. Spin–orbit coupling is left out, but for the levels of free O, OH and halogen atoms, which are from separate first-order PBE0 runs in our DFT code.", "CCSD(T)": "On restricted Hartree–Fock orbitals with a frozen core, in def2-TZVPP, plus MP2's change on going to def2-QZVPP. It isn't extrapolated to a complete basis. Transition metals' outer s and p shells, and the d shells of Ga to Br and In to I, are correlated in these valence bases with no counterpoise correction, which overbinds their saddles and complexes (by up to 26 kJ/mol, or 39%, in a few tests in MP2).", "thermal_terms": "Ideal gases at 1 bar, of rigid rotors with unscaled harmonic vibrations, each in one conformer. The entropy of modes under about 100 cm⁻¹ is damped by Grimme's formula. All the methods share these terms.", "rates": "Transition-state theory from the free reactants over each saddle, with Eckart's tunnelling. That is in series with their meeting, as hard spheres 5 Å across, and with the products' parting, by detailed balance with such a meeting (or for a single product, with its falling apart at kT/h). They're forward rates, in the limit of high pressure, with any complex in a steady state. An error of 10 kJ/mol changes one eightfold at 300 °C. The shared entropies' error can be tenfold too, and isn't in the spread."}, "known_errors": ["Against measurements on small molecules, ωB97M-V missed three of our five marks. Its reaction enthalpies are off by 7 kJ/mol on average (8%) in 27 cases with no transition metal, which passed, and by 20 (24%) in 14 with one, which missed. Its 16 rates of abstraction are off threefold on average, which passed. Its 12 other rates are off twentyfold, and their changes between like cases by 106%, which missed. The worst are its only two of transition metals: Ti(NMe2)4 with NH3 is ten million times too slow, for no known reason, and Fe(CO)4 with H2, which changes spin, 20,000 times too fast. Its 20 activation energies are off by 7 kJ/mol (42%), which missed. In that order CCSD(T), which lacks that Ti case, is off by 6%, 16%, elevenfold, eightfold and 21%. Four more cases have no calculated rate. Nearly all the rates are of silanes and germanes, and none is of Mo, W, Ru, Rh or Ir, nor of an exchange between centres, a silylation, an addition to an oxo or a transfer of O.", "In 47 random cases with a rate, most of them small, a separate search from other random starts gave one over ten times higher in 1 (2%), by 300,000 times, and over ten times lower in 2.", "DFT refines only the potential's lowest saddle for a stage, unless that fails. "], "molecules": {"RuCl4": {"spin": "singlet", "other_spins_over_it_kJ_mol": {"quintet": {"ωB97M-V": 25.2, "PW6B95-D3(BJ)": 20.9, "PBE0-D3(BJ)": 6.1, "r²SCAN-D4": -11.8}, "triplet": {"ωB97M-V": 33.0, "PW6B95-D3(BJ)": 28.4, "PBE0-D3(BJ)": 22.0, "r²SCAN-D4": 18.0}}, "charges_e": ["Ru +0.51"], "dipole_D": 0.01, "symmetry_number": 12}, "N2H4": {"spin": "singlet", "reacting_bonds": ["N–N 1.42 Å, order 1.08"], "charges_e": ["N -0.23"], "dipole_D": 2.04, "symmetry_number": 2}, "Ru(NH2)2Cl4": {"spin": "triplet", "other_spins_over_it_kJ_mol": {"singlet, as one determinant that mixes spins (⟨S²⟩ is 1.04 in ωB97M-V), so the pure spin's gap can be twice this": {"ωB97M-V": 3.0, "PW6B95-D3(BJ)": 1.9, "PBE0-D3(BJ)": 3.1, "r²SCAN-D4": 2.5}}, "reacting_bonds": ["Ru–N 1.84 Å, order 1.26", "Ru–N 2.06 Å, order 0.56"], "charges_e": ["Ru +0.56"], "dipole_D": 0.58, "symmetry_number": 1}}, "the_parted_bond_in_the_product": "N–N 3.88 Å, order 0.07", "reaction_enthalpy_at_298_K_kJ_mol": {"ωB97M-V": 3.7, "PW6B95-D3(BJ)": -10.5, "PBE0-D3(BJ)": -23.0, "r²SCAN-D4": -73.3, "CCSD(T)": -44.2, "range": "77.0 kJ/mol, 249% of their mean size", "signs": "differ"}, "of_which_zero_point_kJ_mol": -5.1, "reaction_entropy_at_298_K_J_mol_K": -148.9, "ωB97M-V_reaction_free_energy_at_1_bar_kJ_mol": {"100 °C": 58.8, "200 °C": 72.4, "300 °C": 85.4, "400 °C": 97.9}, "paths": [{"whole_spin": "singlet", "tries": 192, "path": "The lowest found, which DFT didn't confirm whole, so it has no rate. A lower one may exist.", "stages": [{"repeated": "So it was repeated in ωB97X-V, which gave any structure and vibrations here.", "saddle_between": "the reactants' complex and an intermediate with both the old and the new bonds, by descents in DFT", "imaginary_mode_cm-1": "157i", "enthalpy_over_the_free_reactants_at_298_K_kJ_mol": {"ωB97M-V": -78.9, "PW6B95-D3(BJ)": -80.5, "PBE0-D3(BJ)": -91.3, "r²SCAN-D4": -96.1, "range": "17.2 kJ/mol, 20% of their mean size", "signs": "agree"}, "of_which_zero_point_kJ_mol": 8.7, "entropy_at_298_K_J_mol_K": -165.2, "parting": ["N–N 1.43 Å, order 1.06"], "forming": ["Ru–N 2.09 Å, order 0.53", "Ru–N 2.64 Å, order 0.12"], "charge_on_the_first_reactants_atoms_e": -0.33, "spin_on_them": 0.04, "structure_Å": "Ru 0.00 0.00 0.00; Cl -0.64 2.21 0.04; Cl -1.35 -0.78 1.50; Cl 0.84 -1.94 -0.82; Cl 1.88 0.47 1.10; N -1.40 -0.18 -1.54; H -2.33 0.22 -1.39; H -1.46 -1.16 -1.80; N -0.62 0.51 -2.51; H -0.85 0.22 -3.46; H -0.78 1.51 -2.39"}, {"no_saddle_in_DFT": "The potential has one between an intermediate with both the old and the new bonds and the product. DFT converged one from it, but its descents didn't reach those minima.", "electronic_energy_of_the_potentials_saddle_over_the_free_reactants_kJ_mol": {"ωB97M-V": 133.6, "PW6B95-D3(BJ)": 106.1, "PBE0-D3(BJ)": 97.9, "r²SCAN-D4": 32.6, "range": "101.0 kJ/mol, 109% of their mean size", "signs": "agree"}}], "lowest_complexes_found": [{"what": "the reactants' complex", "enthalpy_over_the_free_reactants_at_298_K_kJ_mol": {"ωB97M-V": -125.7, "PW6B95-D3(BJ)": -120.3, "PBE0-D3(BJ)": -126.4, "r²SCAN-D4": -129.0, "range": "8.7 kJ/mol, 7% of their mean size", "signs": "agree"}, "entropy_at_298_K_J_mol_K": -164.1, "parting": ["N–N 1.44 Å, order 1.05"], "forming": ["Ru–N 3.14 Å, order 0.04", "Ru–N 2.15 Å, order 0.52"], "charge_on_the_first_reactants_atoms_e": -0.22}, {"what": "an intermediate with both the old and the new bonds", "enthalpy_over_the_free_reactants_at_298_K_kJ_mol": {"ωB97M-V": -118.2, "PW6B95-D3(BJ)": -112.4, "PBE0-D3(BJ)": -121.4, "r²SCAN-D4": -123.5, "range": "11.1 kJ/mol, 9% of their mean size", "signs": "agree"}, "entropy_at_298_K_J_mol_K": -176.8, "parting": ["N–N 1.42 Å, order 1.08"], "forming": ["Ru–N 2.04 Å, order 0.54", "Ru–N 2.04 Å, order 0.54"], "charge_on_the_first_reactants_atoms_e": -0.55}]}, {"whole_spin": "triplet", "tries": 192, "path": "The lowest found. A lower one may exist.", "stages": [{"no_barrier": "On the potential the free reactants can fall together into an intermediate with both the old and the new bonds with no barrier. ωB97X-D3(BJ) single points at 23 places on that approach, from +12 to -133 kJ/mol over those molecules in their lowest spins, show none over 4 kJ/mol, though one between two of them wouldn't show, and that functional and basis tend to bind more than ωB97M-V does."}, {"saddle_between": "an intermediate with both the old and the new bonds and the product, by descents in DFT", "imaginary_mode_cm-1": "401i", "enthalpy_over_the_free_reactants_at_298_K_kJ_mol": {"ωB97M-V": 59.3, "PW6B95-D3(BJ)": 40.4, "PBE0-D3(BJ)": 30.4, "r²SCAN-D4": -26.3, "CCSD(T)": 14.2, "range": "85.6 kJ/mol, 251% of their mean size", "signs": "differ"}, "of_which_zero_point_kJ_mol": -5.7, "entropy_at_298_K_J_mol_K": -164.7, "parting": ["N–N 2.16 Å, order 0.28"], "forming": ["Ru–N 1.91 Å, order 0.96", "Ru–N 2.08 Å, order 0.57"], "other_bonds_between_the_two": ["Cl–N 4.02 Å, order 0.13"], "charge_on_the_first_reactants_atoms_e": -0.37, "spin_on_them": 1.61, "structure_Å": "Ru 0.00 0.00 0.00; Cl 1.92 -0.96 -0.36; Cl -0.34 0.69 -2.18; Cl -0.15 -0.58 2.23; Cl 0.67 2.08 0.57; N -1.43 -1.23 -0.29; H -1.96 -1.20 -1.16; H -1.89 -1.68 0.50; N -1.90 0.79 0.31; H -2.37 0.71 1.21; H -2.44 1.19 -0.45"}]}], "rates": {"whole_spin": "triplet", "°C": [100, 200, 300, 400], "log10_rate_constant_cm3_per_molecule_and_s": {"ωB97M-V": [-23.2, -21.1, -19.7, -18.6], "PW6B95-D3(BJ)": [-20.5, -19.0, -18.0, -17.2], "PBE0-D3(BJ)": [-19.1, -17.9, -17.1, -16.4], "r²SCAN-D4": [-11.2, -11.7, -11.9, -12.0], "CCSD(T)": [-16.9, -16.1, -15.6, -15.1], "range": [12.0, 9.4, 7.8, 6.6]}, "ωB97M-V_log10_chance_per_collision": [-13.8, -11.8, -10.4, -9.4], "ωB97M-V_limited_at_300_°C_by": "a saddle", "ωB97M-V_tunnelling_factor_at_the_highest_saddle": [1.1, 1.1, 1.0, 1.0]}, "doubts": ["A single product has to lose its energy in collisions, so at a reactor's low pressure the rate can be far lower, or the product may fall apart in another way.", "Some of these results are doubtful; see the notes after them."], "notes_on_the_results": {"doubts": ["RuCl4 is lower as a quintet in r²SCAN-D4 (12 kJ/mol), but every method's values are for the singlet.", "Ru(NH2)2Cl4 mixes spins (⟨S²⟩ is 2.23 in ωB97M-V, for 2), so one determinant describes it poorly, and nothing was projected out.", "In ωB97X-D3(BJ) Ru(NH2)2Cl4 has a singlet form at least 134 kJ/mol lower, in which a new N–N bond has formed, so it may not last.", "The singlet saddle mixes spins (⟨S²⟩ is 1.01 in ωB97M-V, for 0), so one determinant describes it poorly, and nothing was projected out.", "A complex mixes spins (⟨S²⟩ is 0.72 in ωB97M-V, for 0), so one determinant describes it poorly, and nothing was projected out.", "DFT didn't confirm the potential's lowest saddle for a stage of the singlet path, so the one given is from its next, which was up to 39 kJ/mol higher.", "The triplet saddle mixes spins (⟨S²⟩ is 2.21 in ωB97M-V, for 2), so one determinant describes it poorly, and nothing was projected out.", "The rate is the triplet path's, which the reactants in their lowest spins can reach only by a change of spin. That crossing wasn't calculated, and can make it far slower.", "At 100 °C and 1 bar a complex's free energy in ωB97M-V is 65 kJ/mol under both the free reactants' and the products'. So once collisions have cooled it the pair can be held there, and the products may come far more slowly than this rate, which counts only free reactants.", "The product's values are for its lowest isomer, whose new ligands are 169° apart. The path may end in a higher isomer that has them side by side, and no way between the two was sought."]}, "run_times": ["search over shapes, conformers and spins, with the learned potential OrbMol-v2, 3 runs (5 to 11 atoms): 16 to 80 s each on 4 vCPUs (AMD EPYC, Intel Xeon).", "ωB97X-D3(BJ) relaxations and vibrations, and single points in four functionals, in PySCF (5 atoms): 3,400 s on 16 vCPUs (AMD EPYC).", "ωB97X-D3(BJ) relaxations and vibrations, and single points in four functionals, in PySCF (6 atoms): 35 s on 4 vCPUs (AMD EPYC).", "ωB97X-D3(BJ) relaxations and vibrations, and single points in four functionals, in PySCF (11 atoms): 10,779 s on 8 vCPUs (AMD EPYC).", "search for a reaction's path, with the learned potential OrbMol-v2, 4 runs (11 atoms): 168 to 380 s each on 16 vCPUs (AMD EPYC, Intel Xeon).", "ωB97X-D3(BJ) saddle search and vibrations, and single points in four functionals, in PySCF, 3 runs (11 atoms): 5,034 to 21,586 s each on 8 vCPUs (AMD EPYC, Intel Xeon).", "ωB97X-V saddle search and vibrations, and single points in four functionals, in PySCF (11 atoms): 18,696 s on 32 vCPUs (AMD EPYC).", "ωB97X-D3(BJ) relaxation of a complex, its vibrations, and single points in four functionals, in PySCF, 2 runs (11 atoms): 1,138 to 2,993 s each on 8 vCPUs (AMD EPYC, Intel Xeon).", "ωB97X-D3(BJ) single points along a path, in PySCF (11 atoms): 5,239 s on 8 vCPUs (Intel Xeon).", "CCSD(T) in a triple-zeta basis, and MP2 in that and a quadruple-zeta one, in PySCF, 2 runs (11 atoms): 12,988 to 21,356 s each on 32 vCPUs (AMD EPYC).", "CCSD(T) in a triple-zeta basis, and MP2 in that and a quadruple-zeta one, in PySCF (5 atoms): 392 s on 8 vCPUs (AMD EPYC).", "CCSD(T) in a triple-zeta basis, and MP2 in that and a quadruple-zeta one, in PySCF (6 atoms): 22 s on 4 vCPUs (AMD EPYC)."]}